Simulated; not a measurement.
{"material": "P-1 HfZrO₄(001) [baddeleyite (001)] on Pca2₁ ZrO₂(100)", "family": "junctions of semiconductors and insulators", "design": {"substrate": "ZrO2 Pca2_1", "film": "HfZrO4", "fit": 1}, "method": "One abrupt interface between two stoichiometric slabs in vacuum, at 0 K, with the film strained to the substrate. Indices are on the axes of each space group's standard setting. Each crystal was relaxed beforehand in r²SCAN+rVV10 in VASP. The learned potential PET-MAD ranked its faces and endings, and with D3 chose the arrangement, and but for magnetic metals and some other magnets set the film's thinning and inner displacements and each slab's far face, which DFT holds as they are. r²SCAN+rVV10 in our DFT code (PAW, 480 eV, dipole correction) relaxed up to 6 Å on each side of the interface, and the same atoms of each slab alone, for up to three pairs of endings. The values are those of the pair with the highest work of separation less the cost of its two cuts, which is the potential's less what the bare slabs gain in DFT. Band edges are those of the unstrained bulk crystals in HSE06, plus any spin–orbit shift from r²SCAN in VASP, lined up by the atoms' potentials in each slab's middle, and followed to the interface along any field there.", "check_against_measurements": {"summary": "The valence offsets were compared with published measurements on 103 pairs, whatever face was measured, and the conduction offsets on 40, many of them derived from measured gaps. They were 0.91 and 0.93 eV off (root mean square). Half of the valence offsets were within 0.38 eV, but 19 missed by over 1 eV, and the worst by 3.9 eV. Sorted afterwards, those with a face that is said to be made neutral by a partly filled plane, or with a warning of a field, did no better than predicting no change, and those with a gap of over 6 eV were about 1.2 eV off. The work and the dipole are unchecked. About a fifth of the library was added after this comparison: most of its magnets, ordered alloys and semimetals, every crystal of over 24 atoms, and those with Pr, Nd or a noble gas.", "properties": {"valence offset": {"bar": "missed, with a mean error in a change of 0.92 eV, against a bar of 0.35 and 1.76 for predicting no change", "least_change_taken_as_resolved": "0.95 eV"}, "conduction offset": {"bar": "missed, with a mean error in a change of 0.70 eV, against a bar of 0.35 and 1.42 for predicting no change", "least_change_taken_as_resolved": "0.95 eV"}}}, "warnings": ["HfZrO₄ is a small ordered cell, which stands for a crystal whose mixed atoms are usually disordered. Its gap and band edges may differ from a random one's by a few tenths of an eV.", "Nothing tests how far the two crystals would react in time, or whether this interface could be grown. Other faces, endings or oxygen contents can give very different values."], "caution": "Some of these results are doubtful; see the notes after them.", "substrate": {"formula": "ZrO2", "space_group": "Pca2_1", "lattice_lengths_A": [5.272, 5.064, 5.085], "face": "(100)", "cells_in_the_ending": 1, "outer_planes_before_relaxing": "O, O at 0.5 Å, Zr at 1.1 Å, Zr at 1.4 Å (the cut goes through a plane of O₂, and leaves it partly filled, with O)", "on_the_relaxed_bare_face": "each element's outermost atom lies at a depth of 0.0 Å for O and 0.9 Å for Zr", "hse06_gap_eV": 5.5, "r2scan_rvv10_gap_without_spin_orbit_coupling_eV": 4.39, "spin_orbit_coupling_included": true, "bare_ionisation_energy_eV": 8.54, "bare_electron_affinity_eV": 3.04}, "film": {"formula": "HfZrO4", "space_group": "P-1", "lattice_lengths_A": [5.118, 5.194, 5.295], "face": "(001)", "cells_in_the_ending": 1, "outer_planes_before_relaxing": "O, ZrO at 0.8 Å, HfO at 1.6 Å, O₂ at 2.5 Å (the cut goes through a plane of O₂, and leaves it partly filled, with O)", "on_the_relaxed_bare_face": "each element's outermost atom lies at a depth of 0.0 Å for O, 0.9 Å for Zr and 1.2 Å for Hf", "note": "The lattice lengths are the unstrained crystal's, and the bare levels the strained film's.", "hse06_gap_eV": 5.37, "r2scan_rvv10_gap_without_spin_orbit_coupling_eV": 4.29, "spin_orbit_coupling_included": true, "bare_ionisation_energy_eV": 8.32, "bare_electron_affinity_eV": 2.95}, "fit": "1 cell of HfZrO₄(001) on 1 of ZrO₂(100), with [100] along [010], in 25.8 Å² and 90 atoms; the film is strained by −1.0% and −2.1% in the plane and +1.4% along its normal", "values": {"valence_offset_eV": 0.24, "conduction_offset_eV": 0.1, "work_of_separation_J_per_m2": 3.44, "shortest_distance_across_A": 2.15, "interface_dipole_eV": 0.01, "alignment": "between types I and II, as the two conduction edges are nearly level"}, "standard_errors": {"work_of_separation_J_per_m2": 0.02, "valence_offset_eV": 0.01, "conduction_offset_eV": 0.01, "interface_dipole_eV": 0.06}, "definitions": {"valence_offset_eV": "The film's valence edge less the substrate's.", "conduction_offset_eV": "The film's conduction edge less the substrate's.", "work_of_separation_J_per_m2": "The energy to part the interface into two relaxed slabs, with the film still strained.", "shortest_distance_across_A": "The shortest distance between an atom of the substrate and one of the film.", "interface_dipole_eV": "How far joining raises the film's levels against the substrate's, from where a common vacuum level puts them.", "standard_errors": "Rough allowances for tied endings, a field in a slab, charge in r²SCAN's bands or a semimetal's gap on the k-mesh. They aren't statistical, and leave out the method's own error."}, "search": ["the learned potential PET-MAD, with D3's dispersion, relaxed 64 placings of 2 pairs of endings, and has a work of separation of 3.42 J/m² for this one", "ZrO₂ ends, before relaxing and in one cell of its face, in O, O at 0.5 Å, Zr at 1.1 Å, Zr at 1.4 Å (the cut goes through a plane of O₂, and leaves it partly filled, with O)", "HfZrO₄ ends, before relaxing and in one cell of its face, in O, ZrO at 0.8 Å, HfO at 1.6 Å, O₂ at 2.5 Å (the cut goes through a plane of O₂, and leaves it partly filled, with O)", "HfZrO₄'s indices are on its ordered cell's axes, and its (001) is the (001) face of its parent baddeleyite"], "other_endings": ["in the same DFT with HfZrO₄ ending in O, HfO at 0.8 Å, ZrO at 1.5 Å, O₂ at 2.5 Å (the cut goes through a plane of O₂, and leaves it partly filled, with O), which ranks 0.00 J/m² behind: valence offset +0.26 eV, conduction offset +0.13 eV, dipole +0.13 eV and work of separation 3.47 J/m², with a bare ionisation energy of 8.41 eV for HfZrO₄ and O–Zr nearest across (its joined cell's furthest atom, of O, moved 0.63 Å)", "another pair of endings ties with the first, in this ranking or in the potential's alone, so its values could have come first"], "bonding": "shortest distance across 2.15 Å (O–Zr, the film's atom first); contacts within 1.17 times their covalent radii and 0.7 Å of both atoms' shortest: O–Zr 11.6 per nm² at 2.15–2.32 Å, Zr–O 7.8 per nm² at 2.18–2.27 Å, Hf–O 3.9 per nm² at 2.25 Å", "structure": {"cell_A": [[5.064, 0.0, 0.0], [0.0, 5.085, 0.0], [0.0, 0.0, 53.76]], "symbols": "O O Zr Zr O O O O Zr Zr O O O O Zr Zr O O O O Zr Zr O O O O Zr Zr O O O O Zr Zr O O O O Zr Zr O O O O Zr Hf O O O O Hf Zr O O O O Zr Hf O O O O Hf Zr O O O O Zr Hf O O O O Hf Zr O O O O Zr Hf O O O O Hf Zr O O", "substrate_atoms": 42, "positions_from_the_learned_potential_A": [[0.03, 3.84, 7.28], [2.51, 1.14, 7.46], [1.22, 2.55, 8.23], [3.83, 5.04, 8.38], [2.74, 3.48, 9.08], [0.1, 1.27, 9.34], [0.11, 3.8, 9.88], [2.77, 0.86, 10.21], [3.85, 2.54, 10.82], [1.19, 5.06, 11.11], [2.21, 3.31, 11.71], [4.89, 1.26, 12.13], [4.88, 3.8, 12.45], [2.17, 0.71, 12.92], [1.18, 2.55, 13.45], [3.88, 0.01, 13.78], [2.89, 3.25, 14.32], [0.19, 1.27, 14.84], [0.19, 3.81, 15.03], [2.89, 0.71, 15.55], [3.88, 2.55, 16.09], [1.18, 0.01, 16.42], [2.17, 3.25, 16.95], [4.87, 1.27, 17.48], [4.87, 3.81, 17.66], [2.17, 0.71, 18.19], [1.18, 2.55, 18.73], [3.88, 0.01, 19.05], [2.89, 3.25, 19.59], [0.19, 1.27, 20.1], [0.18, 3.81, 20.32], [2.87, 0.74, 20.8], [3.87, 2.54, 21.37], [1.2, 0.01, 21.68], [2.2, 3.33, 22.23], [4.91, 1.25, 22.72], [4.85, 3.79, 22.98], [2.31, 0.9, 23.38], [1.16, 2.52, 23.99], [3.89, 0.01, 24.33], [2.48, 3.71, 24.91], [0.35, 1.09, 25.36], [3.32, 1.24, 46.48], [0.55, 3.8, 46.19], [2.08, 5.03, 45.59], [4.45, 2.44, 45.29], [0.88, 1.23, 44.76], [2.89, 3.55, 44.39], [3.29, 0.98, 43.88], [0.18, 3.26, 43.4], [1.82, 2.1, 42.96], [4.05, 4.65, 42.57], [0.61, 0.73, 42.15], [2.46, 3.56, 41.61], [2.95, 1.1, 41.28], [4.77, 3.98, 40.62], [1.41, 5.07, 40.31], [3.59, 2.52, 39.88], [0.22, 1.43, 39.55], [2.04, 3.61, 38.89], [2.55, 1.01, 38.65], [4.36, 3.19, 37.98], [0.99, 2.1, 37.67], [3.18, 4.64, 37.23], [4.89, 0.64, 36.92], [1.6, 3.55, 36.24], [2.13, 1.09, 36.0], [3.91, 3.99, 35.32], [0.55, 5.08, 35.01], [2.74, 2.53, 34.58], [4.43, 1.44, 34.26], [1.19, 3.62, 33.59], [1.69, 1.02, 33.36], [3.51, 3.2, 32.68], [0.14, 2.11, 32.37], [2.33, 4.65, 31.93], [4.03, 0.65, 31.62], [0.77, 3.54, 30.94], [1.27, 1.08, 30.68], [3.12, 3.91, 30.09], [4.76, 5.07, 29.7], [1.9, 2.53, 29.27], [3.53, 1.35, 28.86], [0.37, 3.62, 28.3], [0.82, 1.05, 28.01], [2.76, 3.35, 27.5], [4.34, 2.14, 27.02], [1.51, 4.66, 26.62], [3.04, 0.86, 26.12], [5.06, 3.59, 25.65]], "relaxed_positions_A": [[0.03, 3.84, 7.28], [2.51, 1.14, 7.46], [1.22, 2.55, 8.23], [3.83, 5.04, 8.38], [2.74, 3.48, 9.08], [0.1, 1.27, 9.34], [0.11, 3.8, 9.88], [2.77, 0.86, 10.21], [3.85, 2.54, 10.82], [1.19, 5.06, 11.11], [2.21, 3.31, 11.71], [4.89, 1.26, 12.13], [4.88, 3.8, 12.45], [2.17, 0.71, 12.92], [1.18, 2.55, 13.45], [3.88, 0.01, 13.78], [2.89, 3.25, 14.32], [0.19, 1.27, 14.84], [0.19, 3.81, 15.03], [2.89, 0.71, 15.55], [3.88, 2.55, 16.09], [1.18, 0.01, 16.42], [2.17, 3.25, 16.95], [4.87, 1.27, 17.48], [4.87, 3.81, 17.66], [2.17, 0.71, 18.19], [1.18, 2.55, 18.73], [3.88, 0.01, 19.05], [2.89, 3.25, 19.59], [0.19, 1.27, 20.11], [0.18, 3.82, 20.32], [2.87, 0.74, 20.8], [3.87, 2.54, 21.37], [1.2, 0.01, 21.68], [2.2, 3.33, 22.23], [4.91, 1.26, 22.73], [4.86, 3.8, 22.98], [2.31, 0.89, 23.39], [1.15, 2.52, 23.99], [3.89, 0.01, 24.34], [2.47, 3.71, 24.91], [0.36, 1.08, 25.37], [3.32, 1.23, 46.48], [0.55, 3.8, 46.19], [2.08, 5.03, 45.59], [4.45, 2.44, 45.29], [0.88, 1.23, 44.76], [2.89, 3.55, 44.39], [3.29, 0.98, 43.88], [0.18, 3.26, 43.4], [1.82, 2.1, 42.96], [4.05, 4.65, 42.57], [0.6, 0.72, 42.15], [2.46, 3.56, 41.61], [2.95, 1.1, 41.28], [4.76, 3.98, 40.62], [1.41, 5.07, 40.31], [3.59, 2.52, 39.88], [0.22, 1.43, 39.55], [2.04, 3.61, 38.89], [2.55, 1.01, 38.65], [4.36, 3.19, 37.98], [0.99, 2.1, 37.67], [3.18, 4.64, 37.23], [4.88, 0.64, 36.92], [1.6, 3.55, 36.24], [2.13, 1.09, 36.0], [3.91, 3.99, 35.32], [0.55, 5.08, 35.01], [2.74, 2.53, 34.58], [4.43, 1.44, 34.26], [1.19, 3.62, 33.59], [1.69, 1.02, 33.36], [3.51, 3.2, 32.68], [0.14, 2.11, 32.37], [2.33, 4.65, 31.93], [4.03, 0.65, 31.62], [0.77, 3.54, 30.94], [1.28, 1.08, 30.68], [3.12, 3.91, 30.09], [4.76, 5.07, 29.7], [1.9, 2.54, 29.27], [3.53, 1.35, 28.86], [0.37, 3.62, 28.29], [0.83, 1.05, 28.01], [2.76, 3.35, 27.5], [4.34, 2.14, 27.03], [1.51, 4.66, 26.62], [3.04, 0.87, 26.12], [5.05, 3.58, 25.65]], "largest_force_eV_per_A": 0.067}, "notes_on_the_results": {"warnings": ["ZrO₂'s bare levels, and so the dipole, are those of its partly filled plane, and may be far from a real surface's. So may the line-up, where the crystals hardly bond.", "HfZrO₄'s bare levels, and so the dipole, are those of its partly filled plane, and may be far from a real surface's. So may the line-up, where the crystals hardly bond."]}, "run_times": ["structure search with the learned potential PET-MAD and D3 (90 atoms): 384 s on 16 vCPUs (AMD EPYC).", "r²SCAN+rVV10 potentials and edges of a bulk crystal in our DFT code, 2 runs (12 atoms): 6 to 8 s each on 16 vCPUs (AMD EPYC, Intel Xeon).", "HSE06 band edges of a bulk crystal in our DFT code, 2 runs (12 atoms): 8 to 9 s each on 16 vCPUs (AMD EPYC).", "r²SCAN+rVV10 relaxation of a slab in our DFT code, 5 runs (42 to 90 atoms): 43 to 205 s each on 16 vCPUs (AMD EPYC).", "r²SCAN+rVV10 single point of a slab in our DFT code, 5 runs (42 to 90 atoms): 13 to 83 s each on 16 vCPUs (AMD EPYC)."]}